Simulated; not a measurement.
{"property": "energy of slip along a plane", "host": "Ge", "host_structure": "diamond-cubic", "slip": "slip by 1/2[1 -1 0] on (1 1 1), in the shuffle set", "series": ["The slip by 1/2[1 -1 0] on (1 1 1), in the shuffle set in diamond-cubic crystals", "Slip in diamond-cubic Ge"], "definition": "It's the generalised stacking-fault energy: the excess over the perfect crystal, for each unit of area, as the crystal above a plane slips on that below. Its highest value is the unstable fault energy, and isn't a dislocation's Peierls barrier. On the straight path the atoms and the cell relax only along the normal. Its second half mirrors its first. On the free path they also relax sideways, at right angles to the vector. No atom relaxes along the vector, and the plane keeps its smallest cell, so a lower route may exist.", "method": "r²SCAN, with plane waves and PAW, in a leaning periodic cell of 14 atoms with no vacuum, and one slip plane in its 23 Å. The learned potential PET-MAD mapped 165 shifts, up to 1.4 Å to either side of the straight path. Its lowest route gave the free path's starts. The plane waves faded out smoothly about a cutoff of 360 eV, with Gaussian smearing of 0.05 eV, and energies are taken to zero width. It was relaxed on 7×7×1 k-points, and its energy is on 12×12×1. The DFT code's search for lower electronic states ran on each final structure, and included magnetic ones. HSE06, PBEsol and LDA repeated the highest points as single points on r²SCAN's structures, at 300, 300 and 300 eV. The structures were scaled by 1.000 for PBEsol and 0.991 for LDA, which brings the pure host to that functional's own volume. HSE06 took the coarser mesh, and its energies add r²SCAN's change from that to the finer one. There is no spin–orbit coupling, and no vibration or temperature. Neighbours are listed out to 3.00 Å, or to 1.22 times the nearest one's distance if that is more.", "known_errors": "The energy of slip hasn't been checked against measurements. Cells half as long again moved six curves' tops by 0.3% on average. A search on a wider grid, with about four times the points, found no lower unbroken path for any of 20 curves drawn at random.", "doubts": ["Some of these results are doubtful; see the notes after them."], "geometry_r2SCAN": {"vector_in_the_printed_cells_ang": [2.007, -3.476, 0.0], "its_length_ang": 4.014, "gap_between_the_atomic_planes_ang": 2.458}, "straight_path": {"highest_energy_mJ_per_m2": {"r2SCAN": 1513, "HSE06": 1602, "PBEsol": 1204, "LDA": 1249}, "agreement": "The methods agree on the sign. They span 398, or 29% of their mean size.", "its_share_of_the_vector": 0.5, "steepest_slope_r2SCAN_GPa": 12.86, "curve_r2SCAN": {"share_of_the_vector": [0.071, 0.143, 0.214, 0.286, 0.357, 0.429, 0.5], "energy_mJ_per_m2": [43.8, 176, 398, 705, 1067, 1376, 1513], "restoring_stress_GPa": [3.07, 6.17, 9.26, 12.02, 12.44, 8.44, 0.0], "expansion_along_the_normal_ang": [0.01, 0.0, 0.0, 0.0, 0.07, 0.14, 0.2], "gap_on_the_mesh_eV": [0.46, 0.34, 0.22, 0.05, 0.0, 0.0, 0.0], "shortest_distance_across_the_plane_ang": ["Ge–Ge 2.47", "Ge–Ge 2.49", "Ge–Ge 2.53", "Ge–Ge 2.59", "Ge–Ge 2.70", "Ge–Ge 2.86", "Ge–Ge 3.04"]}, "at_the_highest_point_r2SCAN": {"on_the_coarser_mesh_mJ_per_m2": 1551, "nearest_inequivalent_atoms": [{"element": "Ge", "height_ang": -5.41, "neighbours_ang": "4 Ge at 2.463", "bader_charge_e": 0.0}, {"element": "Ge", "height_ang": -4.57, "neighbours_ang": "3 Ge at 2.464, 1 Ge at 2.473", "bader_charge_e": -0.01}, {"element": "Ge", "height_ang": -2.1, "neighbours_ang": "1 Ge at 2.473, 3 Ge at 2.506", "bader_charge_e": 0.02}, {"element": "Ge", "height_ang": -1.14, "neighbours_ang": "3 Ge at 2.506, 2 Ge at 3.042", "bader_charge_e": -0.01}], "cell_ang": [[4.014, 0.0, 0.0], [2.007, 3.476, 0.0], [-1.004, -0.579, 23.14]], "atoms_ang": ["Ge 0.000 0.000 1.122", "Ge 2.007 1.159 1.950", "Ge 2.007 1.159 4.411", "Ge 4.014 2.317 5.248", "Ge 4.014 2.317 7.721", "Ge 0.000 0.000 8.675", "Ge 3.011 1.738 10.961", "Ge 5.018 2.897 11.915", "Ge 5.018 2.897 14.388", "Ge 1.004 0.579 15.225", "Ge 1.004 0.579 17.686", "Ge 3.011 1.738 18.514", "Ge 3.011 1.738 20.974", "Ge 5.018 2.897 21.802"]}}, "free_path": {"highest_energy_mJ_per_m2": {"r2SCAN": 1437, "HSE06": 1527, "PBEsol": 1122, "LDA": 1160}, "agreement": "The methods agree on the sign. They span 405, or 31% of their mean size.", "its_share_of_the_vector": 0.5, "curve_r2SCAN": {"share_of_the_vector": [0.071, 0.143, 0.214, 0.286, 0.357, 0.429, 0.5, 0.571, 0.643, 0.714, 0.786, 0.857, 0.929], "energy_mJ_per_m2": [43.7, 176, 395, 696, 1039, 1319, 1437, 1319, 1039, 696, 395, 176, 43.7], "restoring_stress_GPa": [3.06, 6.14, 9.14, 11.71, 11.3, 7.29, 0.0, -7.29, -11.3, -11.71, -9.14, -6.14, -3.06], "expansion_along_the_normal_ang": [0.01, 0.0, 0.0, 0.0, 0.05, 0.11, 0.12, 0.11, 0.05, 0.0, 0.0, 0.0, 0.01], "move_to_the_side_ang": [-0.01, -0.04, -0.09, -0.16, -0.34, -0.48, -0.56, -0.48, -0.34, -0.16, -0.09, -0.04, -0.01], "gap_on_the_mesh_eV": [0.46, 0.35, 0.22, 0.04, 0.0, 0.0, 0.0, 0.0, 0.0, 0.04, 0.22, 0.35, 0.46], "shortest_distance_across_the_plane_ang": ["Ge–Ge 2.47", "Ge–Ge 2.49", "Ge–Ge 2.53", "Ge–Ge 2.59", "Ge–Ge 2.69", "Ge–Ge 2.82", "Ge–Ge 3.00", "Ge–Ge 2.82", "Ge–Ge 2.69", "Ge–Ge 2.59", "Ge–Ge 2.53", "Ge–Ge 2.49", "Ge–Ge 2.47"]}, "at_the_highest_point_r2SCAN": {"on_the_coarser_mesh_mJ_per_m2": 1468, "nearest_inequivalent_atoms": [{"element": "Ge", "height_ang": -5.37, "neighbours_ang": "4 Ge at 2.463", "bader_charge_e": 0.0}, {"element": "Ge", "height_ang": -4.53, "neighbours_ang": "4 Ge at 2.465", "bader_charge_e": -0.01}, {"element": "Ge", "height_ang": -2.07, "neighbours_ang": "2 Ge at 2.468, 2 Ge at 2.529", "bader_charge_e": 0.02}, {"element": "Ge", "height_ang": -1.11, "neighbours_ang": "1 Ge at 2.469, 2 Ge at 2.529, 2 Ge at 3.000", "bader_charge_e": -0.01}], "cell_ang": [[4.014, 0.0, 0.0], [2.007, 3.476, 0.0], [-1.484, -0.857, 23.065]], "atoms_ang": ["Ge -0.002 -0.001 1.162", "Ge 2.005 1.157 1.992", "Ge 2.030 1.172 4.453", "Ge 4.037 2.331 5.290", "Ge 3.928 2.268 7.754", "Ge -0.124 -0.072 8.715", "Ge 2.644 1.526 10.926", "Ge 4.613 2.663 11.887", "Ge 4.503 2.600 14.351", "Ge 0.489 0.282 15.188", "Ge 0.513 0.296 17.649", "Ge 2.520 1.455 18.479", "Ge 2.524 1.457 20.938", "Ge 4.530 2.615 21.768"]}}, "perfect_crystal_r2SCAN": {"space_group": "Fd-3m (227)", "unstrained_cell_to_which_the_indices_refer": {"a_ang": 5.677, "b_ang": 5.677, "c_ang": 5.677, "alpha": 90.0, "beta": 90.0, "gamma": 90.0}, "bulk_modulus_at_fixed_shape_and_sites_GPa": 72, "unstrained_gap_eV": 0.36, "atoms": [{"element": "Ge", "neighbours_ang": "4 Ge at 2.458", "bader_charge_e": 0.0}]}, "notes_on_the_results": {"doubts": ["In HSE06 the DFT code warned of gap_may_close. That is a numerical caution on a cell with little or no gap, and not a finding."]}, "run_times": ["r²SCAN relaxation of the perfect crystal, in the DFT code (2 atoms): 8 s on 8 vCPUs (AMD EPYC).", "a search of paths of slip on the learned potential PET-MAD (8 atoms): 25 s on 16 vCPUs (AMD EPYC).", "r²SCAN single points of the perfect crystal, in the DFT code (14 atoms): 61 s on 8 vCPUs (AMD EPYC).", "r²SCAN relaxations and single points along a slip, in the DFT code, 3 runs (14 atoms): 34 to 463 s each on 16 vCPUs (AMD EPYC).", "HSE06 single points on r²SCAN's structures, in the DFT code (14 atoms): 14 s on one H200.", "PBEsol search for the perfect crystal's volume, in the DFT code (2 atoms): 3 s on 8 vCPUs (AMD EPYC).", "PBEsol single points on r²SCAN's structures, in the DFT code (14 atoms): 30 s on 16 vCPUs (AMD EPYC).", "LDA search for the perfect crystal's volume, in the DFT code (2 atoms): 4 s on 8 vCPUs (AMD EPYC).", "LDA single points on r²SCAN's structures, in the DFT code (14 atoms): 32 s on 16 vCPUs (AMD EPYC)."]}